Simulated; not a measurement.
{"film": "amorphous Ga–Zn oxide (Ga:Zn = 5:1)", "defect": "one Cl in place of an O", "series": "Cl atoms in place of O in amorphous Ga–Zn oxide (Ga:Zn = 5:1), from site to site", "method": "Plane-wave PAW DFT in our DFT code, at the one k-point (¼, ¼, ¼) and at the film's own fixed lattice. r²SCAN found the structures, with the middle of a smooth cutoff at 330 eV in the searches and then at 540 eV. HSE06, DD-PBE0 and HISS are single points at those structures, at 510 eV. DD-PBE0 has 1/ε∞ = 0.309 of exact exchange, by the film's calculated ε∞, and HISS is a double range-separated hybrid. An even number of electrons was relaxed without spin, and then tested for a lower magnetic state in r²SCAN, but not in the hybrids. \"HSE06, relaxed\" is no single point, but has each structure converged again in HSE06. At each charge DFT relaxed starting structures about the site. Where a first round of those gave a form of the wanted sort, with an even number of electrons, a learned potential proposed more. The lowest form of that sort was taken, which needn't be the lowest in the cell. Where hops were searched, it then settled, step by step, into any lower minimum that it reaches with its charge kept, either over less than 0.2 eV or, if that minimum is no hop away, by a way no higher than its lowest hop. The film wasn't annealed about it. At +1 it's the ion Cl⁻ at the chosen O's site, or within 2.5 Å of it. At −1, r²SCAN searched for a form that traps two further electrons on metals, of which one lies within 4.2 Å of that site or of the ion. Where there is none, or the level (+1/−1) lies over the conduction edge, it's a shallow donor as far as this search shows, and any such trap is at most metastable. Its starts had the ion at or beside its site, so that form and level are for an ion that has had no time to diffuse away. Parting into a neutral vacancy and a distant ion is often lower, and is estimated apart, where both were calculated. That adds the vacancy's formation energy to that of the added ion that is its cell's lowest in r²SCAN, with no interaction or barrier. Charge 0 wasn't searched, since all three traps of one electron that we tested gave it to the band in a larger cell. A hop moves the defect by over 1.5 Å, or changes which anions are bonded to each other. It keeps its charge all the way, and in r²SCAN has a barrier back of at least 0.15 eV. Ways on which the charge leaves for a band weren't aimed at, and don't count. A move of under 2.5 Å counts only if the ion both loses a metal and gains one. Changing places with an O was hardly searched. A hop may only cross the void that it's in, and leaving that can take several times as much, so the lowest doesn't show how mobile it is. Its hops were aimed at places between the film's atoms. Most leave its own site vacant, though an O may move in. Those by way of a second vacancy, which may be far lower, weren't searched. A hop's barrier is r²SCAN's highest saddle over the start, with no zero-point energy or correction for images. Where it has several, those within 0.1 eV of that one were tested too, and some lower ones, as where its prefactor is large. Its rate adds the waiting time over any of them that lengthens the wait by a quarter or more in some method. An untested one may still be the slowest. A rate is along that one way, and counts no time in any minimum but the start. A hop's end may fall further. A single hop may be undone, so these aren't the activation energies of diffusion. Climbing-image nudged elastic bands (NEBs) ran towards the likeliest neighbouring minima. A saddle was sought at each hump, and any that converged was relaxed down both sides, until saddles, or NEBs with no hump, joined the two ends, or a few rounds had run. The lowest hops found are given, with each sort of end in turn. Rates are from harmonic transition-state theory with quantum modes and no thermal expansion, times Skodje and Truhlar's tunnelling factor for a parabolic barrier. A prefactor is one saddle's rate divided by exp(−barrier/kT), so it includes the zero-point energy, which the barrier leaves out. Every method's rate has r²SCAN's prefactor, in which any other mode within 15 cm⁻¹ of zero counts as 15. The modes are the whole cell's, at the lower cutoff. Structures and charges are r²SCAN's. A way that was still unjoined after a few rounds of NEBs was dropped, unless those put it under every joined hop, in which case more were run. In, Ga and Zn count as bonded to O, F or N within 2.65, 2.35 and 2.5 Å, and to Cl within 0.35 more. Two anions are bonded within 2.1 Å, or 2.3 with Cl. A metal's count of O leaves out an added O₂. Its bond to O is broken or made if it passes that length by 0.15 Å on both sides.", "film's_making": "The film is modelled by 8 cubic, periodic and stoichiometric cells of 174 atoms, with no surface and no hydrogen of their own. A learned potential cooled each from a melt, at 10 K/ps from 1,900 to 700 K, at no pressure. r²SCAN relaxed the cells to zero pressure, though a cube keeps a shear stress of about 1 GPa, and aged them: it put a vacancy (neutral, and +2) or a proton at each O, or a hydride beside each metal atom, relaxed, undid that and relaxed again, and kept any form that was over 0.04 eV lower with no O–O or metal–metal bond. A wider search can still find lower ones. A sputtered or ALD film isn't made so, and its structure may differ.", "known_errors": "At 14 sites of seven such defects in two compositions, r²SCAN's search was repeated with about twice the starts and paths. Two, of F and Cl in an O's place, found lower starts and hadn't ended. Of the others' 14 lowest barriers, eight stayed within 0.05 eV, and six fell, by 3 to 23%, so a lower hop is often missed. Converged again in cells four times as large, in r²SCAN at the lower cutoff, 13 barriers moved by 0.06 eV (root mean square; 4% of their mean), and one of them by about 20%. Another, which moves 26 atoms, didn't converge there. At the same structures, 94 r²SCAN barriers, none of them O₂'s, differed in VASP by 0.05 eV (root mean square; 4% of their mean), and the oxide ion's by 9%. Against the RPA at the same structures, 131 barriers of F, Cl, N₂ and the oxide ion differed by 8% in r²SCAN, 4% in HSE06, 5% in DD-PBE0 and 14% in HISS (root mean squares, over their mean of 1.3 eV). These defects' prefactors weren't tested, and nor was the harmonic approximation.", "lab_check": "We know of no measured barrier or rate that is surely this defect's, so these values are unchecked.", "cell": {"atoms": "Ga60 Zn12 O102", "side_Å": 12.77, "film's_density_g/cm³": 5.2}, "site": "cell 1, site 151 (Ga2Zn2), an O that was chosen at random, apart from its cell's others", "charges": [{"charge": "+1", "start": {"it_is": "a chloride ion", "its_anions": [{"atom": "Cl", "its_metals_(and_how_many_O_each_has)": "Zn at 2.33 Å (4 O), Ga at 2.38 Å (4 O), Zn at 2.44 Å (4 O)", "Bader_charge_e": -0.66}]}, "search": "18 relaxations at neighbouring places, 22 NEBs and 20 saddles, some of which may be the same", "hops": [{"hop": "Cl moves to another place", "its_move_Å": 4.11, "its_metals": {"kept": "none", "lost": "GaZn2", "gained": "GaZn"}, "from_its_site_at_the_start_and_the_end_Å": [0.3, 4.2], "an_O_ends_within_1_Å_of_where_it_was": false, "saddles_on_the_way": 2, "film's_change": {"furthest_move": "Cl by 4.11 Å", "move_over_0.5_Å": "1 Cl, 7 O and 1 Ga", "bonds_broken": "4 Ga–O and 1 Zn–O", "bonds_made": "3 Ga–O"}, "saddle": {"its_unstable_mode_moves_most": "Cl", "its_anions": [{"atom": "Cl", "its_metals_(and_how_many_O_each_has)": "Ga at 2.14 Å (3 O)", "Bader_charge_e": -0.63}], "atoms_within_3.5_Å_of_the_moving_Cl_xyz": "Cl 0.00 0.00 0.00; Ga -0.54 0.11 -2.07; O -0.33 -1.75 -2.01; O 0.62 -2.36 1.18; Ga 1.25 1.76 1.66; O 0.74 2.66 0.07; O 0.42 0.33 2.74; Ga -1.10 2.63 -0.02; O -1.43 1.69 -1.83; O 2.52 0.28 1.40; Ga 0.41 -2.86 -0.60; Ga 1.57 -1.10 2.25; Zn 3.04 0.25 -0.40; O -2.35 1.78 0.92", "imaginary_wavenumber_cm⁻¹": 95}, "end": {"it_is": "a chloride ion", "its_anions": [{"atom": "Cl", "its_metals_(and_how_many_O_each_has)": "Ga at 2.33 Å (4 O), Zn at 2.75 Å (4 O)", "Bader_charge_e": -0.68}]}, "end_over_the_start_eV": {"r²SCAN": 1.18, "HSE06": 1.21, "DD-PBE0": 1.25, "HISS": 1.23, "HSE06, relaxed": 1.2}, "barrier_eV": {"r²SCAN": 1.84, "HSE06": 1.75, "DD-PBE0": 1.72, "HISS": 1.61, "HSE06, relaxed": 1.74}, "barrier's_range_across_methods": {"eV": 0.22, "percent_of_their_mean": 13}, "zero-point_change_eV": 0.06, "rates": {"100 °C": {"prefactor_THz": 0.48, "log10_of_the_rate_per_second": {"r²SCAN": -13.1, "HSE06": -11.9, "DD-PBE0": -11.6, "HISS": -10.1, "HSE06, relaxed": -11.8}, "range_in_decades": 3.0}, "250 °C": {"prefactor_THz": 0.71, "log10_of_the_rate_per_second": {"r²SCAN": -5.9, "HSE06": -5.0, "DD-PBE0": -4.7, "HISS": -3.7, "HSE06, relaxed": -4.9}, "range_in_decades": 2.2}, "400 °C": {"prefactor_THz": 0.83, "log10_of_the_rate_per_second": {"r²SCAN": -1.8, "HSE06": -1.1, "DD-PBE0": -1.0, "HISS": -0.2, "HSE06, relaxed": -1.1}, "range_in_decades": 1.7}}}], "notes": ["r²SCAN's search also met a minimum 1.27 eV under the start, with the defect 3.1 Å away and 13 of the atoms moved by over 0.5 Å. That may be a gain of the film's own."]}], "note_on_the_runs": "A run of rough relaxations has up to four, with the time of all and the steps of the longest.", "run_times": ["rough r²SCAN relaxations of a search, in our DFT code, 5 runs (174 atoms): 512 to 1,542 s each on 4 vCPUs (AMD EPYC, AMD EPYC 9755, Intel Xeon).", "rough r²SCAN bands, with their saddles and descents, in our DFT code, 22 runs (174 atoms): 537 to 6,104 s each on 4 vCPUs (AMD EPYC, AMD EPYC 9755, Intel Xeon).", "r²SCAN saddle search and single point, in our DFT code (174 atoms): 286 s on 8 vCPUs (AMD EPYC 9755).", "single points in HSE06, DD-PBE0, HISS, with the search for lower states, in our DFT code, 2 runs (174 atoms): 38 to 40 s each on one H100.", "HSE06 saddle search and single point, in our DFT code (174 atoms): 26 s on one H100.", "r²SCAN relaxation and single point, in our DFT code (174 atoms): 230 s on 8 vCPUs (AMD EPYC 9755).", "HSE06 relaxation and single point, in our DFT code (174 atoms): 22 s on one H100.", "the whole cell's rough r²SCAN force constants, by finite differences, in our DFT code, 2 runs (174 atoms): 172 to 178 s each on one H100."]}